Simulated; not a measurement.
{"series": "Substitutional Ir at the 1/2⟨110⟩ edge dislocation in fcc elements", "what_changes": "the host", "about": "These values are gathered from the members' own records, and the series may have further members that aren't given here. A pair of members is compared in the methods that have both. The methods disagree on it if two put it in opposite orders, each by more than any stated margin, and it's otherwise too close to tell if one is within that margin. Signs are counted likewise. A percentage is null where the mean size is within the margin. Agreement between methods doesn't show that they're right.", "quantities": [{"quantity": "the binding energy at the best place found, in eV (positive for attraction)", "methods_and_checks": ["Plane-wave PAW DFT, on periodic arrays of dislocations 1 to 4 nm apart. PBEsol relaxed the structures, or RPBE those of Fe, Co and Ni, and the other methods are single points. This kind of calculation narrowly missed its check against measurements. r²SCAN gave 9 of 13 bindings within a factor of 1.5 (median error 18%), while H in Al, N in Fe, O in Ta and Ag in Al were 36 to 70% too weak. Differences between like cases had 13 of 16 signs right, but a median error of 53%, where 50% was allowed. That covers only the hosts Al, Fe, Ni, Cu, Ag, Ta and W."], "members": [{"member": "Al", "PBEsol": 0.29, "r²SCAN": 0.28, "RPBE": 0.29}, {"member": "Ni"}, {"member": "Cu", "PBEsol": 0.07, "r²SCAN": 0.07, "RPBE": -0.01}, {"member": "Rh", "note": "Its record lists doubts.", "PBEsol": 0.02, "r²SCAN": 0.01, "RPBE": 0.0}, {"member": "Pd", "note": "Its record lists doubts.", "PBEsol": 0.02, "RPBE": 0.05}, {"member": "Ag", "PBEsol": 0.05, "r²SCAN": 0.03, "RPBE": 0.03}, {"member": "Pt", "note": "Its record lists doubts.", "PBEsol": 0.0, "r²SCAN": 0.01, "RPBE": 0.02}, {"member": "Au", "note": "Its record lists doubts.", "PBEsol": 0.01, "r²SCAN": 0.02, "RPBE": 0.02}]}]}